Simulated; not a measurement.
{"reaction": "Ru(C2H5)Cp(CO)2 + HOSiH2OSiH2OH → Ru(OSiH2OSiH2OH)Cp(CO)2 + C2H6", "site": "HOSiH2OSiH2OH stands for a pair of neighbouring silanols. The surface is silica.", "what": "Exchange. It breaks Ru–C and H–O, and makes Ru–O and H–C.", "abbreviations": {"Cp": "cyclopentadienyl, C5H5"}, "about": "In area-selective deposition, unwanted growth often starts at a few sites or flaws of the surface that should stay bare. This is one first reaction at such a site, of a precursor, a fragment of one, an inhibitor, a co-reactant or a by-product. The second reactant is a small molecule that stands for one site of a surface, and its other groups only cap the bonds that would go on into the solid. It's free in the gas, so it lacks the solid's stiffness, crowding and neighbouring sites, and a cap that bends round and binds can set a value or a trend. Each molecule is taken as a monomer, though some dimerise, as many of Al's do. The entropies and rates are those of two free molecules, so they don't give a chance of sticking to a surface. The reaction was listed by rule, so the same pair may react faster in another way, and its molecules may never have been made. A complex may be held by a cap, and needn't be the lowest. Formulas show which atoms were joined at the start, and no multiple bonds.", "method": {"program": "PySCF 2.15.1, in Gaussian basis sets with density fitting. Elements beyond Kr have scalar-relativistic core potentials, and lighter ones no relativity.", "search": "The learned potential OrbMol-v2 searched each molecule's shapes, conformers and spins. It sought the path from random guesses with the bonds half made, and by drawing the free molecules together, and followed each saddle down on both sides. Isomers of one complex are taken to interconvert freely.", "structures": "The lowest few forms of each molecule and the lowest path's saddles were relaxed in ωB97X-D3(BJ), in def2-TZVP with def2-SVP on C and H. So were that path's intermediates, and the reactants' complex and the deepest one where the potential binds them by over 34 kJ/mol, in one whole spin. That functional also gave the harmonic vibrations (by finite differences), the dipoles, the Mayer bond orders and the Hirshfeld charges, whose free atoms are spherical, spin-restricted Hartree–Fock ones.", "energies": "Single points on those structures in def2-TZVPD, with no counterpoise correction. ωB97M-V is the main method, and each molecule has the spin that is lowest in it. Open shells are unrestricted, and so is a singlet saddle, pair's complex or molecule with a partly filled d shell, where ωB97X-D3(BJ) finds that lower. Those states were tested for stability only in that functional, from which the others start. The d⁰ molecules of Cr, Ru and Os were tested too, unless a doubt says otherwise, but are taken as open shells only where all four functionals prefer that by 8 kJ/mol or more, since exact exchange favours it. Other singlet molecules are restricted and untested. r²SCAN has no exact exchange, and usually puts barriers too low. Spin–orbit coupling is left out, but for the levels of free O, OH and halogen atoms, which are from separate first-order PBE0 runs in our DFT code.", "thermal_terms": "Ideal gases at 1 bar, of rigid rotors with unscaled harmonic vibrations, each in one conformer. The entropy of modes under about 100 cm⁻¹ is damped by Grimme's formula. All the methods share these terms.", "rates": "Transition-state theory from the free reactants over each saddle, with Eckart's tunnelling. That is in series with their meeting, as hard spheres 5 Å across, and with the products' parting, by detailed balance with such a meeting (or for a single product, with its falling apart at kT/h). They're forward rates, in the limit of high pressure, with any complex in a steady state. An error of 10 kJ/mol changes one eightfold at 300 °C. The shared entropies' error can be tenfold too, and isn't in the spread."}, "known_errors": ["Against measurements on small molecules, ωB97M-V missed three of our five marks. Its reaction enthalpies are off by 7 kJ/mol on average (8%) in 27 cases with no transition metal, which passed, and by 20 (24%) in 14 with one, which missed. Its 16 rates of abstraction are off threefold on average, which passed. Its 12 other rates are off twentyfold, and their changes between like cases by 106%, which missed. The worst are its only two of transition metals: Ti(NMe2)4 with NH3 is ten million times too slow, for no known reason, and Fe(CO)4 with H2, which changes spin, 20,000 times too fast. Its 20 activation energies are off by 7 kJ/mol (42%), which missed. In that order CCSD(T), which lacks that Ti case, is off by 6%, 16%, elevenfold, eightfold and 21%. Four more cases have no calculated rate. Nearly all the rates are of silanes and germanes, and none is of Mo, W, Ru, Rh or Ir, nor of an exchange between centres, a silylation, an addition to an oxo or a transfer of O.", "DFT refines only the potential's lowest saddle for a stage, unless that fails. ", "No site's model was checked against a measurement on a surface. So a small difference between two sites may be chance."], "molecules": {"Ru(C2H5)Cp(CO)2": {"spin": "singlet", "reacting_bonds": ["Ru–C 2.13 Å, order 0.91"], "charges_e": ["Ru +0.33"], "dipole_D": 2.94, "symmetry_number": 1}, "HOSiH2OSiH2OH": {"spin": "singlet", "reacting_bonds": ["H–O 0.97 Å, order 0.93"], "dipole_D": 2.44, "symmetry_number": 1}, "Ru(OSiH2OSiH2OH)Cp(CO)2": {"spin": "singlet", "reacting_bonds": ["Ru–O 2.07 Å, order 0.59"], "charges_e": ["Ru +0.40"], "dipole_D": 6.19, "symmetry_number": 1}, "C2H6": {"spin": "singlet", "reacting_bonds": ["H–C 1.10 Å, order 0.98"], "dipole_D": 0.0, "symmetry_number": 6}}, "reaction_enthalpy_at_298_K_kJ_mol": {"ωB97M-V": -32.3, "PW6B95-D3(BJ)": -34.8, "PBE0-D3(BJ)": -21.0, "r²SCAN-D4": -27.4, "range": "13.8 kJ/mol, 48% of their mean size", "signs": "agree"}, "of_which_zero_point_kJ_mol": 1.7, "reaction_entropy_at_298_K_J_mol_K": -53.8, "ωB97M-V_reaction_free_energy_at_1_bar_kJ_mol": {"100 °C": -12.0, "200 °C": -6.3, "300 °C": -0.4, "400 °C": 5.6}, "doubts": ["Some of these results are doubtful; see the notes after them."], "notes_on_the_results": {"doubts": ["The proton passes straight from the first OH. ", "DFT didn't confirm the potential's lowest saddle for a stage of the singlet path, so the one given is from its next, which was up to 39 kJ/mol higher."]}, "run_times": ["search over shapes, conformers and spins, with the learned potential OrbMol-v2, 3 runs (8 to 22 atoms): 12 to 219 s each on 4 vCPUs (AMD EPYC, Intel Xeon).", "ωB97X-D3(BJ) relaxations and vibrations, and single points in four functionals, in PySCF, 2 runs (11 to 22 atoms): 267 to 4,046 s each on 8 vCPUs (AMD EPYC).", "search over shapes, conformers and spins, with the learned potential OrbMol-v2 (25 atoms): 296 s on 16 vCPUs (AMD EPYC).", "ωB97X-D3(BJ) relaxations and vibrations, and single points in four functionals, in PySCF (25 atoms): 7,428 s on 16 vCPUs (AMD EPYC).", "ωB97X-D3(BJ) relaxations and vibrations, and single points in four functionals, in PySCF (8 atoms): 34 s on 4 vCPUs (AMD EPYC).", "search for a reaction's path, with the learned potential OrbMol-v2, 3 runs (33 atoms): 2,629 to 3,124 s each on 16 vCPUs (AMD EPYC).", "ωB97X-D3(BJ) saddle search and vibrations, and single points in four functionals, in PySCF, 2 runs (33 atoms): 6,010 to 19,229 s each on 32 vCPUs (AMD EPYC).", "ωB97X-D3(BJ) descents from a saddle, in PySCF (33 atoms): 9,181 s on 32 vCPUs (AMD EPYC).", "ωB97X-D3(BJ) relaxation of a complex, its vibrations, and single points in four functionals, in PySCF (33 atoms): 9,289 s on 32 vCPUs (AMD EPYC).", "ωB97X-D3(BJ) relaxation of a complex, in PySCF (33 atoms): 6,729 s on 32 vCPUs (AMD EPYC)."]}